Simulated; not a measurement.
{"formula": "AgSeF5", "space_group": "Pnma", "property": "effective masses", "method": {"name": "r²SCAN+rVV10 without spin–orbit coupling or phonons, as the bare bands' conductivity masses, averaged over each edge's carriers at 300 K", "program": "The DFT code and BoltzTraP2 26.3.1", "known_error": "We have no test on bands as narrow as its holes', whose masses depend strongly on the functional, and whose real carriers often hop as small polarons, while in our tests the electrons' masses of 12 semiconductors were 8% off HSE06's."}, "notes": ["The layers lie in the bc plane.", "A carrier's mass is the harmonic mean over directions.", "The distance to the next band is the least at one k-point, among the states within 0.1 eV of the edge.", "Values are capped at 50 mₑ. A heavier mass is only rough, and the interpolation's noise can make it far too light.", "Coordinates of k are in the reciprocal axes of the conventional cell.", "The remaining notes are on the crystal's structure and ground state.", "r²SCAN+rVV10 puts Cu's and Ag's filled d levels too high, so such a compound's gap is typically 1 to 2 eV too narrow, and can close."], "caution": "Some of these results are doubtful; see the notes after them.", "structure": {"cell": {"a": 15.586, "b": 5.551, "c": 4.358}, "sites": [["Ag", "4c", 0.0617, 0.25, 0.2156], ["Se", "4c", 0.3469, 0.25, 0.0699], ["F", "4c", 0.4324, 0.25, 0.8093], ["F", "8d", 0.082, 0.5083, 0.7524], ["F", "8d", 0.195, 0.5174, 0.3152]], "relaxed_in": "r²SCAN+rVV10", "starting_structure": "a guess, made by putting other elements into another crystal's structure, and relaxing or resizing it with learned potentials"}, "values": {"electron_mass_mₑ": 1.4, "electron_masses_by_direction_mₑ": {"along a": 1.2, "along b": 1.5, "along c": 1.6}, "electron_mass_within_layers_mₑ": 1.5, "electron_density_of_states_mass_mₑ": 1.4, "effective_density_of_conduction_states_at_300_K_per_cm3": 4.2e+19, "conduction_bottom_at": "Γ", "distance_to_the_next_conduction_band_eV": 0.06, "hole_mass_mₑ": 15, "hole_masses_by_direction_mₑ": {"along c": 6.2, "along b": 24, "along a": "over 50"}, "hole_mass_within_layers_mₑ": 9.8, "hole_density_of_states_mass_mₑ": 17, "effective_density_of_valence_states_at_300_K_per_cm3": 1.7e+21, "valence_top_at": "Γ", "distance_to_the_next_valence_band_eV": 0.0}, "ground_state": {"method": "r²SCAN+rVV10", "program": "dft", "energy_above_hull_meV_per_atom": 0, "magnetic_order": "none"}, "notes_on_the_results": {"notes": ["Holes, whose edge lies at Γ: 6.21 mₑ along c, 23.5 along b and 1200 along a, with a harmonic mean of 14.7. Within the layers the mass runs from 6.21 mₑ along c to 23.5 along b, with a harmonic mean of 9.82. Their density-of-states mass, with all bands and valleys, is 16.9 mₑ. Two bands meet at the edge, to within 5 meV.", "With spin–orbit coupling the valence top is at a point near k = (0, 0.25, 0), so the holes' masses may differ from these.", "The remaining notes are on the crystal's structure and ground state.", "An estimate puts this formula's other structure higher. It rests on a stored DFT result in the DFT code's r²SCAN, shifted by a fit to the scale of the DFT code's r²SCAN+rVV10. Only the shift depends on a structure that a learned potential relaxed."]}, "run_times": {"this_property": ["r²SCAN+rVV10 single point with band energies, 6 runs (28 atoms, 24 k-points): from 16 s (bands at 36 k-points) to 2.0 min (bands at 320 k-points) on 16 vCPUs (Intel Xeon), summing to 5.3 min.", "r²SCAN+rVV10 single point with band energies (28 atoms, 24 k-points, bands at 1 k-point): 38 s on 4 vCPUs (Intel Xeon).", "BoltzTraP2, band interpolation and Boltzmann transport (28 atoms, 22 bands, 414 irreducible k-points): 16 s on 4 vCPUs (Intel Xeon).", "Together these used 88 vCPU-minutes."]}}